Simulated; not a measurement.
{"series": "Ordered monolayers: R = butyl; bare tetragonal SrTiO₃(001), TiO₂-ended; 3.30 molecules per nm²", "what_changes": "the head", "about": "These values are gathered from the members' own records, and the series may have further members that aren't given here. A pair of members is compared in the methods that have both. The methods disagree on it if two put it in opposite orders, each by more than any stated margin, and it's otherwise too close to tell if one is within that margin. Signs are counted likewise. A percentage is null where the mean size is within the margin. Agreement between methods doesn't show that they're right.", "quantities": [{"quantity": "the energy of the equation, per molecule, in eV", "methods_and_checks": ["Plane-wave PAW DFT in VASP 6.6.1, at 0 K with no vibrations. rev-vdW-DF2 relaxed the structures, and r²SCAN+rVV10, optB88-vdW and BEEF-vdW are single points on those. These calculations missed our marks against measured monolayers, as their changes of work function are off by 69 to 87%, mostly too negative, and their energies are unchecked. A second, harder search of 55 random layers found a packing over 0.1 eV lower for 3 of them, by up to 0.3 eV (16%). It moved their changes of work function, which depend strongly on the packing, by about 0.14 eV (12%) on average, and by up to 1.6 eV."], "members": [{"member": "R–COOH → RCOO* + H*", "rev-vdW-DF2": -2.52, "r²SCAN+rVV10": -2.78, "optB88-vdW": -2.79, "BEEF-vdW": -2.13}, {"member": "R–NH₂ → RNH₂*", "rev-vdW-DF2": -1.44, "r²SCAN+rVV10": -1.58, "optB88-vdW": -1.65, "BEEF-vdW": -1.13}, {"member": "R–OH → RO* + H*", "rev-vdW-DF2": -1.73, "r²SCAN+rVV10": -1.91, "optB88-vdW": -1.94, "BEEF-vdW": -1.4}, {"member": "R–PO(OH)₂ → RPO₃H* + H*", "rev-vdW-DF2": -3.38, "r²SCAN+rVV10": -3.73, "optB88-vdW": -3.67, "BEEF-vdW": -2.9}, {"member": "R–SH → RS* + H*", "rev-vdW-DF2": -1.29, "r²SCAN+rVV10": -1.47, "optB88-vdW": -1.48, "BEEF-vdW": -1.03}, {"member": "R–SO₃H → RSO₃* + H*", "rev-vdW-DF2": -2.99, "r²SCAN+rVV10": -3.32, "optB88-vdW": -3.29, "BEEF-vdW": -2.59}], "agreement": {"margin": 0.1, "all methods": {"on_each_member's_sign": {"agree": 6, "disagree": 0}, "on_each_pair's_order": {"agree": 14, "disagree": 0, "too_close_to_tell": 1}}, "r²SCAN+rVV10 against rev-vdW-DF2": {"on_each_member's_sign": {"agree": 6, "disagree": 0}, "on_each_pair's_order": {"agree": 15, "disagree": 0}, "mean_difference": -0.24, "mean_absolute_difference_as_percent_of_the_mean_size": 10.8, "mean_absolute_difference_in_changes_between_members_as_percent_of_their_mean_size": 9.9}, "optB88-vdW against rev-vdW-DF2": {"on_each_member's_sign": {"agree": 6, "disagree": 0}, "on_each_pair's_order": {"agree": 15, "disagree": 0}, "mean_difference": -0.245, "mean_absolute_difference_as_percent_of_the_mean_size": 11.0, "mean_absolute_difference_in_changes_between_members_as_percent_of_their_mean_size": 5.3}, "BEEF-vdW against rev-vdW-DF2": {"on_each_member's_sign": {"agree": 6, "disagree": 0}, "on_each_pair's_order": {"agree": 14, "disagree": 0, "too_close_to_tell": 1}, "mean_difference": 0.362, "mean_absolute_difference_as_percent_of_the_mean_size": 16.3, "mean_absolute_difference_in_changes_between_members_as_percent_of_their_mean_size": 9.0}}}, {"quantity": "the change of work function, in eV", "methods_and_checks": ["Plane-wave PAW DFT in VASP 6.6.1, at 0 K with no vibrations. rev-vdW-DF2 relaxed the structures, and r²SCAN+rVV10, optB88-vdW and BEEF-vdW are single points on those. These calculations missed our marks against measured monolayers, as their changes of work function are off by 69 to 87%, mostly too negative, and their energies are unchecked. A second, harder search of 55 random layers found a packing over 0.1 eV lower for 3 of them, by up to 0.3 eV (16%). It moved their changes of work function, which depend strongly on the packing, by about 0.14 eV (12%) on average, and by up to 1.6 eV."], "members": [{"member": "R–COOH → RCOO* + H*", "rev-vdW-DF2": -0.79, "r²SCAN+rVV10": -0.73, "optB88-vdW": -0.78, "BEEF-vdW": -0.72}, {"member": "R–NH₂ → RNH₂*", "rev-vdW-DF2": -2.11, "r²SCAN+rVV10": -2.11, "optB88-vdW": -2.12, "BEEF-vdW": -2.12}, {"member": "R–OH → RO* + H*", "rev-vdW-DF2": -0.7, "r²SCAN+rVV10": -0.6, "optB88-vdW": -0.69, "BEEF-vdW": -0.64}, {"member": "R–PO(OH)₂ → RPO₃H* + H*", "rev-vdW-DF2": -0.89, "r²SCAN+rVV10": -0.82, "optB88-vdW": -0.88, "BEEF-vdW": -0.83}, {"member": "R–SH → RS* + H*", "rev-vdW-DF2": 0.27, "r²SCAN+rVV10": 0.42, "optB88-vdW": 0.27, "BEEF-vdW": 0.34}, {"member": "R–SO₃H → RSO₃* + H*", "rev-vdW-DF2": 0.56, "r²SCAN+rVV10": 0.67, "optB88-vdW": 0.58, "BEEF-vdW": 0.64}], "agreement": {"margin": 0.3, "all methods": {"on_each_member's_sign": {"agree": 5, "disagree": 0, "too_close_to_tell": 1}, "on_each_pair's_order": {"agree": 11, "disagree": 0, "too_close_to_tell": 4}}, "r²SCAN+rVV10 against rev-vdW-DF2": {"on_each_member's_sign": {"agree": 5, "disagree": 0, "too_close_to_tell": 1}, "on_each_pair's_order": {"agree": 11, "disagree": 0, "too_close_to_tell": 4}, "mean_difference": 0.0817, "mean_absolute_difference_as_percent_of_the_mean_size": 9.2, "mean_absolute_difference_in_changes_between_members_as_percent_of_their_mean_size": 5.5}, "optB88-vdW against rev-vdW-DF2": {"on_each_member's_sign": {"agree": 5, "disagree": 0, "too_close_to_tell": 1}, "on_each_pair's_order": {"agree": 11, "disagree": 0, "too_close_to_tell": 4}, "mean_difference": 0.00667, "mean_absolute_difference_as_percent_of_the_mean_size": 1.1, "mean_absolute_difference_in_changes_between_members_as_percent_of_their_mean_size": 1.1}, "BEEF-vdW against rev-vdW-DF2": {"on_each_member's_sign": {"agree": 5, "disagree": 0, "too_close_to_tell": 1}, "on_each_pair's_order": {"agree": 11, "disagree": 0, "too_close_to_tell": 4}, "mean_difference": 0.055, "mean_absolute_difference_as_percent_of_the_mean_size": 6.6, "mean_absolute_difference_in_changes_between_members_as_percent_of_their_mean_size": 2.9}}}]}